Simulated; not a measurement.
{"material": "P4/nmm BaHCl(001) on P6₃/mmc MoSe₂(0001)", "family": "junctions of semiconductors and insulators", "design": {"substrate": "MoSe2", "film": "BaHCl", "fit": 1}, "method": "One abrupt interface between two stoichiometric slabs in vacuum, at 0 K, with the film strained to the substrate. Indices are on the axes of each space group's standard setting. Each crystal was relaxed beforehand in r²SCAN+rVV10 in VASP. The learned potential PET-MAD ranked its faces and endings, and with D3 chose the arrangement, and but for magnetic metals and some other magnets set the film's thinning and inner displacements and each slab's far face, which DFT holds as they are. r²SCAN+rVV10 in our DFT code (PAW, 480 eV, dipole correction) relaxed up to 6 Å on each side of the interface, and the same atoms of each slab alone, for up to three pairs of endings. The values are those of the pair with the highest work of separation less the cost of its two cuts, which is the potential's less what the bare slabs gain in DFT. Band edges are those of the unstrained bulk crystals in HSE06, plus any spin–orbit shift from r²SCAN in VASP, lined up by the atoms' potentials in each slab's middle, and followed to the interface along any field there.", "check_against_measurements": {"summary": "The valence offsets were compared with published measurements on 103 pairs, whatever face was measured, and the conduction offsets on 40, many of them derived from measured gaps. They were 0.91 and 0.93 eV off (root mean square). Half of the valence offsets were within 0.38 eV, but 19 missed by over 1 eV, and the worst by 3.9 eV. Sorted afterwards, those with a face that is said to be made neutral by a partly filled plane, or with a warning of a field, did no better than predicting no change, and those with a gap of over 6 eV were about 1.2 eV off. The work and the dipole are unchecked. About a fifth of the library was added after this comparison: most of its magnets, ordered alloys and semimetals, every crystal of over 24 atoms, and those with Pr, Nd or a noble gas.", "properties": {"valence offset": {"bar": "missed, with a mean error in a change of 0.92 eV, against a bar of 0.35 and 1.76 for predicting no change", "least_change_taken_as_resolved": "0.95 eV"}, "conduction offset": {"bar": "missed, with a mean error in a change of 0.70 eV, against a bar of 0.35 and 1.42 for predicting no change", "least_change_taken_as_resolved": "0.95 eV"}}}, "warnings": ["Nothing tests how far the two crystals would react in time, or whether this interface could be grown. Other faces, endings or oxygen contents can give very different values."], "substrate": {"formula": "MoSe2", "space_group": "P6_3/mmc", "lattice_lengths_A": [3.31, 3.31, 13.126], "face": "(0001)", "cells_in_the_ending": 1, "outer_planes_before_relaxing": "Se, Mo at 1.7 Å", "on_the_relaxed_bare_face": "each element's outermost atom lies at a depth of 0.0 Å for Se and 1.7 Å for Mo", "hse06_gap_eV": 1.4, "r2scan_rvv10_gap_without_spin_orbit_coupling_eV": 1.0, "spin_orbit_coupling_included": true, "bare_ionisation_energy_eV": 5.4, "bare_electron_affinity_eV": 4.0}, "film": {"formula": "BaHCl", "space_group": "P4/nmm", "lattice_lengths_A": [4.369, 4.369, 7.188], "face": "(001)", "cells_in_the_ending": 1, "outer_planes_before_relaxing": "Cl, Ba at 1.0 Å, H₂ at 2.5 Å", "on_the_relaxed_bare_face": "each element's outermost atom lies at a depth of 0.0 Å for Cl, 1.1 Å for Ba and 2.6 Å for H", "note": "The lattice lengths are the unstrained crystal's, and the bare levels the strained film's.", "hse06_gap_eV": 4.43, "r2scan_rvv10_gap_without_spin_orbit_coupling_eV": 3.65, "spin_orbit_coupling_included": true, "bare_ionisation_energy_eV": 6.52, "bare_electron_affinity_eV": 2.09}, "fit": "6 cells of BaHCl(001) on 12 of MoSe₂(0001), with [120] along [11-20], in 113.9 Å² and 252 atoms; the film is strained by +3.2% and −3.6% in the plane and +0.5% along its normal", "values": {"valence_offset_eV": -0.99, "conduction_offset_eV": 2.04, "work_of_separation_J_per_m2": 0.24, "shortest_distance_across_A": 3.31, "interface_dipole_eV": 0.13, "alignment": "straddling (type I), with the lower conduction edge in MoSe₂ and the higher valence edge in MoSe₂"}, "standard_errors": {}, "definitions": {"valence_offset_eV": "The film's valence edge less the substrate's.", "conduction_offset_eV": "The film's conduction edge less the substrate's.", "work_of_separation_J_per_m2": "The energy to part the interface into two relaxed slabs, with the film still strained.", "shortest_distance_across_A": "The shortest distance between an atom of the substrate and one of the film.", "interface_dipole_eV": "How far joining raises the film's levels against the substrate's, from where a common vacuum level puts them."}, "search": ["the learned potential PET-MAD, with D3's dispersion, relaxed 32 placings, and has a work of separation of 0.34 J/m² for this one", "MoSe₂ ends, before relaxing and in one cell of its face, in Se, Mo at 1.7 Å", "BaHCl ends, before relaxing and in one cell of its face, in Cl, Ba at 1.0 Å, H₂ at 2.5 Å"], "other_endings": [], "bonding": "shortest distance across 3.31 Å (Cl–Se, the film's atom first); contacts within 1.17 times their covalent radii and 0.7 Å of both atoms' shortest: none", "structure": {"cell_A": [[-9.93, 0.0, 0.0], [3.31, -11.466, 0.0], [0.0, 0.0, 60.48]], "symbols": "Se Mo Se Se Mo Se Se Mo Se Se Mo Se Se Mo Se Se Mo Se Se Mo Se Se Mo Se Se Mo Se Se Mo Se Se Mo Se Se Mo Se Se Mo Se Se Mo Se Se Mo Se Se Mo Se Se Mo Se Se Mo Se Se Mo Se Se Mo Se Se Mo Se Se Mo Se Se Mo Se Se Mo Se Se Mo Se Se Mo Se Se Mo Se Se Mo Se Se Mo Se Se Mo Se Se Mo Se Se Mo Se Se Mo Se Se Mo Se Se Mo Se Se Mo Se Se Mo Se Se Mo Se Se Mo Se Se Mo Se Se Mo Se Se Mo Se Se Mo Se Se Mo Se Se Mo Se Se Mo Se Se Mo Se Se Mo Se Cl Ba H H Ba Cl Cl Ba H H Ba Cl Cl Ba H H Ba Cl Cl Ba H H Ba Cl Cl Ba H H Ba Cl Cl Ba H H Ba Cl Cl Ba H H Ba Cl Cl Ba H H Ba Cl Cl Ba H H Ba Cl Cl Ba H H Ba Cl Cl Ba H H Ba Cl Cl Ba H H Ba Cl Cl Ba H H Ba Cl Cl Ba H H Ba Cl Cl Ba H H Ba Cl Cl Ba H H Ba Cl Cl Ba H H Ba Cl Cl Ba H H Ba Cl", "substrate_atoms": 144, "positions_from_the_learned_potential_A": [[-3.31, -7.64, 7.53], [-4.96, -6.69, 9.19], [-3.31, -7.65, 10.83], [-4.96, -6.69, 14.12], [-3.31, -7.64, 15.78], [-4.96, -6.69, 17.44], [-3.31, -7.64, 20.68], [-4.96, -6.69, 22.34], [-3.31, -7.64, 24.0], [-4.95, -6.7, 27.26], [-3.31, -7.66, 28.94], [-4.98, -6.68, 30.56], [-4.96, -4.78, 7.53], [-6.62, -3.82, 9.19], [-4.96, -4.78, 10.83], [-6.62, -3.82, 14.12], [-4.96, -4.78, 15.78], [-6.62, -3.82, 17.44], [-4.96, -4.78, 20.68], [-6.62, -3.82, 22.34], [-4.96, -4.78, 24.0], [-6.62, -3.82, 27.26], [-4.97, -4.78, 28.9], [-6.63, -3.86, 30.56], [-6.62, -1.91, 7.53], [-8.27, -0.96, 9.19], [-6.62, -1.91, 10.83], [-8.27, -0.96, 14.12], [-6.62, -1.91, 15.78], [-8.27, -0.96, 17.44], [-6.62, -1.91, 20.68], [-8.27, -0.96, 22.34], [-6.62, -1.91, 24.0], [-8.27, -0.96, 27.3], [-6.61, -1.92, 28.94], [-8.25, -0.97, 30.6], [0.0, -7.64, 7.53], [-1.65, -6.69, 9.19], [0.0, -7.65, 10.83], [-1.66, -6.69, 14.12], [-0.0, -7.64, 15.78], [-1.66, -6.69, 17.44], [-0.0, -7.64, 20.68], [-1.66, -6.69, 22.34], [-0.0, -7.64, 24.0], [-1.67, -6.69, 27.28], [0.0, -7.65, 28.89], [-1.64, -6.71, 30.59], [-1.65, -4.78, 7.53], [-3.31, -3.82, 9.19], [-1.65, -4.78, 10.83], [-3.31, -3.82, 14.12], [-1.66, -4.78, 15.78], [-3.31, -3.82, 17.44], [-1.66, -4.78, 20.68], [-3.31, -3.82, 22.34], [-1.66, -4.78, 24.0], [-3.3, -3.83, 27.27], [-1.66, -4.78, 28.94], [-3.34, -3.82, 30.56], [-3.31, -1.91, 7.53], [-4.96, -0.96, 9.19], [-3.31, -1.91, 10.83], [-4.96, -0.96, 14.12], [-3.31, -1.91, 15.78], [-4.96, -0.96, 17.44], [-3.31, -1.91, 20.68], [-4.96, -0.96, 22.34], [-3.31, -1.91, 24.0], [-4.97, -0.96, 27.27], [-3.32, -1.92, 28.92], [-4.96, -0.96, 30.58], [-1.65, -10.51, 7.53], [-3.31, -9.56, 9.19], [-1.65, -10.51, 10.83], [-3.31, -9.56, 14.12], [-1.66, -10.51, 15.78], [-3.31, -9.56, 17.44], [-1.66, -10.51, 20.68], [-3.31, -9.56, 22.34], [-1.66, -10.51, 24.0], [-3.31, -9.56, 27.29], [-1.64, -10.52, 28.93], [-3.29, -9.57, 30.59], [-6.62, -7.64, 7.53], [1.66, -6.69, 9.19], [-6.62, -7.65, 10.83], [1.66, -6.69, 14.12], [-6.62, -7.64, 15.78], [1.66, -6.69, 17.44], [-6.62, -7.64, 20.68], [1.66, -6.69, 22.34], [-6.62, -7.64, 24.0], [1.66, -6.7, 27.25], [-6.61, -7.66, 28.9], [1.66, -6.71, 30.52], [-8.27, -4.78, 7.53], [0.0, -3.82, 9.19], [-8.27, -4.78, 10.83], [-0.0, -3.82, 14.12], [-8.27, -4.78, 15.78], [-0.0, -3.82, 17.44], [-8.27, -4.78, 20.68], [-0.0, -3.82, 22.34], [-8.27, -4.78, 24.0], [-0.01, -3.82, 27.28], [-8.28, -4.79, 28.9], [0.01, -3.84, 30.59], [0.0, -1.91, 7.53], [-1.65, -0.96, 9.19], [0.0, -1.91, 10.83], [-1.66, -0.96, 14.12], [-0.0, -1.91, 15.78], [-1.66, -0.96, 17.44], [-0.0, -1.91, 20.68], [-1.66, -0.96, 22.34], [-0.0, -1.91, 24.0], [-1.64, -0.97, 27.28], [0.0, -1.92, 28.95], [-1.67, -0.96, 30.57], [1.66, -10.51, 7.53], [0.0, -9.56, 9.19], [1.66, -10.51, 10.83], [-0.0, -9.56, 14.12], [1.66, -10.51, 15.78], [-0.0, -9.56, 17.44], [1.66, -10.51, 20.68], [-0.0, -9.56, 22.34], [1.66, -10.51, 24.0], [0.0, -9.57, 27.25], [1.66, -10.52, 28.91], [0.02, -9.54, 30.54], [-4.96, -10.51, 7.53], [-6.62, -9.56, 9.19], [-4.96, -10.51, 10.83], [-6.62, -9.56, 14.12], [-4.96, -10.51, 15.78], [-6.62, -9.56, 17.44], [-4.96, -10.51, 20.68], [-6.62, -9.56, 22.34], [-4.96, -10.51, 24.0], [-6.6, -9.58, 27.27], [-4.96, -10.52, 28.95], [-6.63, -9.55, 30.58], [-5.34, -5.43, 52.95], [-6.17, -2.56, 51.89], [-4.24, -3.52, 50.38], [-7.27, -4.48, 50.39], [-5.34, -5.44, 48.89], [-6.16, -2.57, 47.88], [-5.34, -5.44, 45.69], [-6.16, -2.57, 44.67], [-4.23, -3.52, 43.17], [-7.26, -4.48, 43.18], [-5.33, -5.44, 41.67], [-6.16, -2.57, 40.65], [-5.34, -5.44, 38.47], [-6.16, -2.56, 37.39], [-4.23, -3.53, 35.96], [-7.25, -4.46, 35.98], [-5.33, -5.42, 34.42], [-6.15, -2.55, 33.68], [-3.68, -11.16, 52.95], [-4.51, -8.3, 51.89], [-2.58, -9.26, 50.38], [-5.61, -10.22, 50.39], [-3.69, -11.17, 48.89], [-4.5, -8.3, 47.88], [-3.68, -11.17, 45.69], [-4.51, -8.3, 44.67], [-2.58, -9.25, 43.17], [-5.61, -10.22, 43.18], [-3.68, -11.17, 41.67], [-4.5, -8.3, 40.65], [-3.68, -11.17, 38.47], [-4.51, -8.3, 37.4], [-2.59, -9.26, 35.98], [-5.62, -10.21, 35.98], [-3.69, -11.16, 34.43], [-4.52, -8.3, 33.67], [2.39, -9.25, 52.95], [1.56, -6.39, 51.89], [-6.44, -7.35, 50.38], [0.45, -8.31, 50.39], [2.38, -9.26, 48.89], [1.56, -6.39, 47.88], [2.39, -9.26, 45.69], [1.56, -6.39, 44.67], [-6.44, -7.34, 43.17], [0.46, -8.3, 43.18], [2.39, -9.26, 41.67], [1.56, -6.39, 40.65], [2.39, -9.26, 38.47], [1.57, -6.39, 37.38], [-6.42, -7.35, 35.97], [0.45, -8.31, 35.98], [2.39, -9.26, 34.44], [1.56, -6.37, 33.8], [-1.48, -7.34, 52.95], [-2.3, -4.48, 51.89], [-0.38, -5.43, 50.38], [-3.41, -6.39, 50.39], [-1.48, -7.35, 48.89], [-2.3, -4.48, 47.88], [-1.47, -7.35, 45.69], [-2.3, -4.48, 44.67], [-0.37, -5.43, 43.17], [-3.4, -6.39, 43.18], [-1.47, -7.35, 41.67], [-2.3, -4.48, 40.65], [-1.47, -7.35, 38.47], [-2.3, -4.48, 37.4], [-0.38, -5.43, 35.99], [-3.42, -6.39, 35.98], [-1.48, -7.35, 34.46], [-2.26, -4.49, 33.7], [0.73, -3.52, 52.95], [-0.1, -0.65, 51.89], [-8.1, -1.61, 50.38], [-1.2, -2.57, 50.39], [0.73, -3.53, 48.89], [-0.09, -0.66, 47.88], [0.73, -3.52, 45.69], [-0.1, -0.66, 44.67], [-8.1, -1.61, 43.17], [-1.19, -2.57, 43.18], [0.73, -3.53, 41.67], [-0.09, -0.66, 40.65], [0.73, -3.52, 38.47], [-0.1, -0.65, 37.4], [-8.1, -1.61, 35.97], [-1.2, -2.56, 35.98], [0.73, -3.5, 34.46], [-0.09, -0.64, 33.67], [-3.13, -1.61, 52.95], [-0.65, -10.21, 51.89], [1.28, -11.17, 50.38], [-5.06, -0.66, 50.39], [-3.13, -1.61, 48.89], [-0.64, -10.21, 47.88], [-3.13, -1.61, 45.69], [-0.65, -10.21, 44.67], [1.28, -11.17, 43.17], [-5.06, -0.66, 43.18], [-3.13, -1.61, 41.67], [-0.64, -10.21, 40.65], [-3.13, -1.61, 38.47], [-0.65, -10.22, 37.39], [1.29, -11.17, 35.96], [-5.06, -0.66, 35.98], [-3.13, -1.61, 34.42], [-0.69, -10.23, 33.72]], "relaxed_positions_A": [[-3.31, -7.64, 7.53], [-4.96, -6.69, 9.19], [-3.31, -7.65, 10.83], [-4.96, -6.69, 14.12], [-3.31, -7.64, 15.78], [-4.96, -6.69, 17.44], [-3.31, -7.64, 20.68], [-4.96, -6.69, 22.34], [-3.31, -7.64, 24.0], [-4.96, -6.7, 27.19], [-3.31, -7.65, 28.86], [-4.98, -6.68, 30.5], [-4.96, -4.78, 7.53], [-6.62, -3.82, 9.19], [-4.96, -4.78, 10.83], [-6.62, -3.82, 14.12], [-4.96, -4.78, 15.78], [-6.62, -3.82, 17.44], [-4.96, -4.78, 20.68], [-6.62, -3.82, 22.34], [-4.96, -4.78, 24.0], [-6.63, -3.82, 27.18], [-4.97, -4.78, 28.83], [-6.63, -3.84, 30.49], [-6.62, -1.91, 7.53], [-8.27, -0.96, 9.19], [-6.62, -1.91, 10.83], [-8.27, -0.96, 14.12], [-6.62, -1.91, 15.78], [-8.27, -0.96, 17.44], [-6.62, -1.91, 20.68], [-8.27, -0.96, 22.34], [-6.62, -1.91, 24.0], [-8.28, -0.96, 27.21], [-6.62, -1.92, 28.85], [-8.26, -0.97, 30.52], [0.0, -7.64, 7.53], [-1.65, -6.69, 9.19], [0.0, -7.65, 10.83], [-1.66, -6.69, 14.12], [0.0, -7.64, 15.78], [-1.66, -6.69, 17.44], [0.0, -7.64, 20.68], [-1.66, -6.69, 22.34], [0.0, -7.64, 24.0], [-1.67, -6.69, 27.2], [-0.0, -7.65, 28.83], [-1.65, -6.7, 30.52], [-1.65, -4.78, 7.53], [-3.31, -3.82, 9.19], [-1.65, -4.78, 10.83], [-3.31, -3.82, 14.12], [-1.66, -4.78, 15.78], [-3.31, -3.82, 17.44], [-1.66, -4.78, 20.68], [-3.31, -3.82, 22.34], [-1.66, -4.78, 24.0], [-3.31, -3.83, 27.19], [-1.66, -4.78, 28.86], [-3.34, -3.82, 30.49], [-3.31, -1.91, 7.53], [-4.96, -0.96, 9.19], [-3.31, -1.91, 10.83], [-4.96, -0.96, 14.12], [-3.31, -1.91, 15.78], [-4.96, -0.96, 17.44], [-3.31, -1.91, 20.68], [-4.96, -0.96, 22.34], [-3.31, -1.91, 24.0], [-4.97, -0.96, 27.19], [-3.32, -1.91, 28.84], [-4.96, -0.96, 30.5], [-1.65, -10.51, 7.53], [-3.31, -9.56, 9.19], [-1.65, -10.51, 10.83], [-3.31, -9.56, 14.12], [-1.66, -10.51, 15.78], [-3.31, -9.56, 17.44], [-1.66, -10.51, 20.68], [-3.31, -9.56, 22.34], [-1.66, -10.51, 24.0], [-3.32, -9.56, 27.2], [-1.65, -10.52, 28.84], [-3.3, -9.57, 30.51], [-6.62, -7.64, 7.53], [1.66, -6.69, 9.19], [-6.62, -7.65, 10.83], [1.66, -6.69, 14.12], [-6.62, -7.64, 15.78], [1.66, -6.69, 17.44], [-6.62, -7.64, 20.68], [1.66, -6.69, 22.34], [-6.62, -7.64, 24.0], [1.65, -6.69, 27.17], [-6.62, -7.65, 28.84], [1.65, -6.7, 30.47], [-8.27, -4.78, 7.53], [0.0, -3.82, 9.19], [-8.27, -4.78, 10.83], [0.0, -3.82, 14.12], [-8.27, -4.78, 15.78], [0.0, -3.82, 17.44], [-8.27, -4.78, 20.68], [0.0, -3.82, 22.34], [-8.27, -4.78, 24.0], [-0.02, -3.82, 27.2], [-8.28, -4.79, 28.83], [0.0, -3.83, 30.52], [0.0, -1.91, 7.53], [-1.65, -0.96, 9.19], [0.0, -1.91, 10.83], [-1.66, -0.96, 14.12], [0.0, -1.91, 15.78], [-1.66, -0.96, 17.44], [0.0, -1.91, 20.68], [-1.66, -0.96, 22.34], [0.0, -1.91, 24.0], [-1.65, -0.96, 27.19], [-0.0, -1.91, 28.87], [-1.68, -0.96, 30.5], [1.66, -10.51, 7.53], [0.0, -9.56, 9.19], [1.66, -10.51, 10.83], [0.0, -9.56, 14.12], [1.66, -10.51, 15.78], [0.0, -9.56, 17.44], [1.66, -10.51, 20.68], [0.0, -9.56, 22.34], [1.66, -10.51, 24.0], [0.0, -9.56, 27.18], [1.66, -10.52, 28.84], [0.01, -9.55, 30.48], [-4.96, -10.51, 7.53], [-6.62, -9.56, 9.19], [-4.96, -10.51, 10.83], [-6.62, -9.56, 14.12], [-4.96, -10.51, 15.78], [-6.62, -9.56, 17.44], [-4.96, -10.51, 20.68], [-6.62, -9.56, 22.34], [-4.96, -10.51, 24.0], [-6.61, -9.57, 27.2], [-4.97, -10.52, 28.87], [-6.63, -9.55, 30.51], [-5.33, -5.43, 53.09], [-6.16, -2.56, 52.03], [-4.24, -3.52, 50.53], [-7.27, -4.48, 50.54], [-5.34, -5.43, 49.04], [-6.16, -2.57, 48.02], [-5.33, -5.43, 45.84], [-6.16, -2.57, 44.82], [-4.23, -3.52, 43.31], [-7.26, -4.48, 43.32], [-5.33, -5.43, 41.81], [-6.16, -2.57, 40.8], [-5.33, -5.43, 38.61], [-6.16, -2.56, 37.61], [-4.23, -3.52, 36.1], [-7.25, -4.46, 36.12], [-5.33, -5.43, 34.63], [-6.14, -2.55, 33.65], [-3.68, -11.16, 53.09], [-4.51, -8.29, 52.03], [-2.58, -9.25, 50.53], [-5.61, -10.21, 50.54], [-3.68, -11.17, 49.04], [-4.5, -8.3, 48.02], [-3.68, -11.17, 45.84], [-4.51, -8.3, 44.82], [-2.58, -9.25, 43.31], [-5.61, -10.21, 43.32], [-3.68, -11.17, 41.81], [-4.5, -8.3, 40.8], [-3.68, -11.17, 38.61], [-4.51, -8.3, 37.61], [-2.59, -9.25, 36.11], [-5.61, -10.21, 36.12], [-3.68, -11.16, 34.63], [-4.52, -8.3, 33.64], [2.39, -9.25, 53.09], [1.56, -6.38, 52.03], [-6.44, -7.34, 50.53], [0.46, -8.3, 50.54], [2.38, -9.26, 49.04], [1.57, -6.39, 48.02], [2.39, -9.25, 45.84], [1.56, -6.39, 44.82], [-6.44, -7.34, 43.31], [0.46, -8.3, 43.32], [2.39, -9.26, 41.81], [1.57, -6.39, 40.8], [2.39, -9.25, 38.61], [1.57, -6.39, 37.59], [-6.42, -7.35, 36.11], [0.46, -8.31, 36.12], [2.4, -9.26, 34.63], [1.56, -6.37, 33.77], [-1.47, -7.34, 53.09], [-2.3, -4.47, 52.03], [-0.37, -5.43, 50.53], [-3.4, -6.39, 50.54], [-1.48, -7.34, 49.04], [-2.3, -4.48, 48.02], [-1.47, -7.34, 45.84], [-2.3, -4.48, 44.82], [-0.37, -5.43, 43.31], [-3.4, -6.39, 43.32], [-1.47, -7.34, 41.81], [-2.3, -4.48, 40.8], [-1.47, -7.34, 38.61], [-2.3, -4.48, 37.61], [-0.37, -5.43, 36.12], [-3.41, -6.39, 36.12], [-1.47, -7.34, 34.65], [-2.26, -4.49, 33.67], [0.73, -3.52, 53.09], [-0.09, -0.65, 52.03], [-8.1, -1.61, 50.53], [-1.2, -2.57, 50.54], [0.73, -3.52, 49.04], [-0.09, -0.65, 48.02], [0.74, -3.52, 45.84], [-0.09, -0.65, 44.82], [-8.09, -1.61, 43.31], [-1.19, -2.57, 43.32], [0.74, -3.52, 41.81], [-0.09, -0.65, 40.8], [0.74, -3.52, 38.61], [-0.09, -0.65, 37.61], [-8.09, -1.6, 36.11], [-1.2, -2.56, 36.12], [0.73, -3.51, 34.64], [-0.08, -0.65, 33.63], [-3.13, -1.6, 53.09], [-0.65, -10.21, 52.03], [1.28, -11.16, 50.53], [-5.06, -0.66, 50.54], [-3.13, -1.61, 49.04], [-0.64, -10.21, 48.02], [-3.13, -1.61, 45.84], [-0.64, -10.21, 44.82], [1.29, -11.16, 43.31], [-5.05, -0.66, 43.32], [-3.12, -1.61, 41.81], [-0.64, -10.21, 40.8], [-3.13, -1.61, 38.61], [-0.65, -10.21, 37.6], [1.29, -11.17, 36.1], [-5.06, -0.66, 36.12], [-3.13, -1.62, 34.63], [-0.69, -10.24, 33.7]], "largest_force_eV_per_A": 0.062}, "run_times": ["structure search with the learned potential PET-MAD and D3 (252 atoms): 256 s on 16 vCPUs (AMD EPYC).", "r²SCAN+rVV10 potentials and edges of a bulk crystal in our DFT code, 2 runs (6 atoms): 5 s each on 16 vCPUs (AMD EPYC).", "HSE06 band edges of a bulk crystal in our DFT code, 2 runs (6 atoms): 6 to 9 s each on 16 vCPUs (AMD EPYC).", "r²SCAN+rVV10 relaxation of a slab in our DFT code, 3 runs (108 to 252 atoms): 63 to 1,635 s each on 16 vCPUs (AMD EPYC, Intel Xeon).", "r²SCAN+rVV10 single point of a slab in our DFT code, 3 runs (108 to 252 atoms): 51 to 411 s each on 16 vCPUs (AMD EPYC)."]}